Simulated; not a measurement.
{"formula": "Sr4GeSi", "space_group": "R-3m", "property": "band gap", "method": {"name": "HSE06, without phonons or spin–orbit coupling, but for the values that name the coupling", "program": "dft", "known_error": "In our tests on 27 semiconductors to which it gave under 1 eV, HSE06 missed the measured gap by 0.2 eV on average."}, "notes": ["Coordinates of k are in the reciprocal axes of the conventional cell."], "structure": {"cell": {"a": 5.401, "c": 26.456}, "sites": [["Sr", "6c", 0, 0, 0.1251], ["Sr", "6c", 0, 0, 0.3751], ["Ge", "3a", 0, 0, 0], ["Si", "3b", 0, 0, 0.5]], "relaxed_in": "r²SCAN", "starting_structure": "a guess, made by putting other elements into another crystal's structure, and relaxing or resizing it with learned potentials"}, "values": {"band_gap_eV": 0.76, "gap_type": "direct", "valence_top_at": "zone-boundary point k = (0, 0.5, 1)", "conduction_bottom_at": "zone-boundary point k = (0, 0.5, 1)", "least_direct_gap_eV": 0.76, "band_gap_with_spin_orbit_eV": 0.76}, "ground_state": {"method": "r²SCAN", "program": "dft", "energy_above_hull_meV_per_atom": 7, "band_gap_eV": 0.54, "magnetic_order": "none"}, "notes_on_the_results": {"notes": ["Spin–orbit coupling doesn't change the gap in r²SCAN on this structure, and so is taken not to change HSE06's."]}, "run_times": {"this_property": ["HSE06 single point with band energies (6 atoms, 64 k-points, bands at 1 k-point): 12 s on 16 vCPUs (AMD EPYC).", "r²SCAN+SOC single point with band energies (6 atoms, 64 k-points, with a search for the band edges over many further k-points): 8 s on 16 vCPUs (AMD EPYC).", "Together these used 5.3 vCPU-minutes.", "Of these, the runs added for a study of the band edges with spin–orbit coupling (methods run: r²SCAN+SOC) used 2.1 vCPU-minutes.", "A calculation may also rest on runs that weren't added for it."]}}